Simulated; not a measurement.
{"material": "P6₃/mmc Li₃As(0001) on P6₃mc CdSe(0001)A", "family": "junctions of semiconductors and insulators", "design": {"substrate": "CdSe", "film": "Li3As", "fit": 1}, "method": "One abrupt interface between two stoichiometric slabs in vacuum, at 0 K, with the film strained to the substrate. Indices are on the axes of each space group's standard setting. Each crystal was relaxed beforehand in r²SCAN+rVV10 in VASP. The learned potential PET-MAD ranked its faces and endings, and with D3 chose the arrangement, and but for magnetic metals and some other magnets set the film's thinning and inner displacements and each slab's far face, which DFT holds as they are. r²SCAN+rVV10 in our DFT code (PAW, 480 eV, dipole correction) relaxed up to 6 Å on each side of the interface, and the same atoms of each slab alone, for up to three pairs of endings. The values are those of the pair with the highest work of separation less the cost of its two cuts, which is the potential's less what the bare slabs gain in DFT. Band edges are those of the unstrained bulk crystals in HSE06, plus any spin–orbit shift from r²SCAN in VASP, lined up by the atoms' potentials in each slab's middle, and followed to the interface along any field there.", "check_against_measurements": {"summary": "The valence offsets were compared with published measurements on 103 pairs, whatever face was measured, and the conduction offsets on 40, many of them derived from measured gaps. They were 0.91 and 0.93 eV off (root mean square). Half of the valence offsets were within 0.38 eV, but 19 missed by over 1 eV, and the worst by 3.9 eV. Sorted afterwards, those with a face that is said to be made neutral by a partly filled plane, or with a warning of a field, did no better than predicting no change, and those with a gap of over 6 eV were about 1.2 eV off. The work and the dipole are unchecked. About a fifth of the library was added after this comparison: most of its magnets, ordered alloys and semimetals, every crystal of over 24 atoms, and those with Pr, Nd or a noble gas.", "properties": {"valence offset": {"bar": "missed, with a mean error in a change of 0.92 eV, against a bar of 0.35 and 1.76 for predicting no change", "least_change_taken_as_resolved": "0.95 eV"}, "conduction offset": {"bar": "missed, with a mean error in a change of 0.70 eV, against a bar of 0.35 and 1.42 for predicting no change", "least_change_taken_as_resolved": "0.95 eV"}}}, "warnings": ["Nothing tests how far the two crystals would react in time, or whether this interface could be grown. Other faces, endings or oxygen contents can give very different values."], "caution": "Some of these results are doubtful; see the notes after them.", "substrate": {"formula": "CdSe", "space_group": "P6_3mc", "lattice_lengths_A": [4.328, 4.328, 7.049], "face": "(0001)A", "cells_in_the_ending": 4, "outer_planes_before_relaxing": "Cd₃, Se₄ at 0.9 Å", "on_the_relaxed_bare_face": "each element's outermost atom lies at a depth of 0.0 Å for Se and 0.0 Å for Cd", "hse06_gap_eV": 1.46, "r2scan_rvv10_gap_without_spin_orbit_coupling_eV": 1.08, "spin_orbit_coupling_included": true, "bare_ionisation_energy_eV": 5.75, "bare_electron_affinity_eV": 4.29}, "film": {"formula": "Li3As", "space_group": "P6_3/mmc", "lattice_lengths_A": [4.345, 4.345, 7.748], "face": "(0001)", "cells_in_the_ending": 1, "outer_planes_before_relaxing": "Li, LiAs at 1.3 Å, Li at 2.6 Å", "on_the_relaxed_bare_face": "each element's outermost atom lies at a depth of 0.0 Å for Li and 1.1 Å for As", "note": "The lattice lengths are the unstrained crystal's, and the bare levels the strained film's.", "hse06_gap_eV": 1.08, "r2scan_rvv10_gap_without_spin_orbit_coupling_eV": 0.99, "spin_orbit_coupling_included": true, "bare_ionisation_energy_eV": 3.23, "bare_electron_affinity_eV": 2.15}, "fit": "4 cells of Li₃As(0001) on 4 of CdSe(0001)A, with [2-1-10] along [11-20], in 64.9 Å² and 152 atoms; the film is strained by −0.4% and −0.4% in the plane and +0.2% along its normal", "values": {"valence_offset_eV": 1.16, "conduction_offset_eV": 0.78, "work_of_separation_J_per_m2": 1.08, "shortest_distance_across_A": 2.59, "interface_dipole_eV": -1.35, "alignment": "staggered (type II), with the lower conduction edge in CdSe and the higher valence edge in Li₃As"}, "standard_errors": {"valence_offset_eV": 0.2, "conduction_offset_eV": 0.2, "interface_dipole_eV": 0.2}, "definitions": {"valence_offset_eV": "The film's valence edge less the substrate's.", "conduction_offset_eV": "The film's conduction edge less the substrate's.", "work_of_separation_J_per_m2": "The energy to part the interface into two relaxed slabs, with the film still strained.", "shortest_distance_across_A": "The shortest distance between an atom of the substrate and one of the film.", "interface_dipole_eV": "How far joining raises the film's levels against the substrate's, from where a common vacuum level puts them.", "standard_errors": "Rough allowances for tied endings, a field in a slab, charge in r²SCAN's bands or a semimetal's gap on the k-mesh. They aren't statistical, and leave out the method's own error."}, "search": ["the learned potential PET-MAD, with D3's dispersion, relaxed 32 placings of 2 pairs of endings, and has a work of separation of 1.26 J/m² for this one", "CdSe(0001)A is made neutral by a partly filled outer plane, and ends, before relaxing and in 4 cells of its face, in Cd₃, Se₄ at 0.9 Å", "Li₃As ends, before relaxing and in one cell of its face, in Li, LiAs at 1.3 Å, Li at 2.6 Å"], "other_endings": ["in the same DFT with CdSe ending in Se, Cd₄ at 2.7 Å, which ranks 0.91 J/m² behind: valence offset +0.71 eV, conduction offset +0.33 eV, dipole −2.26 eV and work of separation 0.46 J/m², with a bare ionisation energy of 6.20 eV for CdSe and Li–Se nearest across (its joined cell's furthest atom, of Se, moved 1.27 Å; less sure, for a field in a slab, next to no gap in the joined cell, a rearranged joined cell and a rearranged bare slab)"], "bonding": "shortest distance across 2.59 Å (Li–Se, the film's atom first); contacts within 1.17 times their covalent radii and 0.7 Å of both atoms' shortest: Li–Se 9.2 per nm² at 2.59–2.61 Å, As–Cd 4.6 per nm² at 2.63 Å, Li–Cd 13.9 per nm² at 2.87–3.08 Å", "structure": {"cell_A": [[8.657, 0.0, 0.0], [-4.328, 7.497, 0.0], [0.0, 0.0, 60.48]], "symbols": "Cd Se Se Se Se Cd Cd Cd Cd Se Se Se Se Cd Cd Cd Cd Se Se Se Se Cd Cd Cd Cd Se Se Se Se Cd Cd Cd Cd Se Se Se Se Cd Cd Cd Cd Se Se Se Se Cd Cd Cd Cd Se Se Se Se Cd Cd Cd Li Li As Li Li Li As Li Li Li As Li Li Li As Li Li Li As Li Li Li As Li Li Li As Li Li Li As Li Li Li As Li Li Li As Li Li Li As Li Li Li As Li Li Li As Li Li Li As Li Li Li As Li Li Li As Li Li Li As Li Li Li As Li Li Li As Li Li Li As Li Li Li As Li Li Li As Li Li Li As Li Li Li As Li", "substrate_atoms": 56, "positions_from_the_learned_potential_A": [[6.49, 3.73, 7.22], [6.5, 1.34, 8.25], [4.42, 4.94, 8.26], [2.17, 1.25, 8.02], [-0.09, 4.95, 8.24], [2.17, 6.24, 8.92], [4.15, 2.38, 9.22], [-2.16, 6.46, 9.22], [0.19, 2.4, 9.22], [2.16, 6.25, 11.63], [4.32, 2.49, 11.84], [-2.16, 6.26, 11.84], [0.01, 2.49, 11.84], [6.49, 1.25, 12.64], [4.33, 5.0, 12.64], [2.16, 1.25, 12.64], [0.0, 5.0, 12.64], [6.49, 1.25, 15.3], [4.33, 5.0, 15.3], [2.16, 1.25, 15.3], [0.0, 5.0, 15.3], [2.16, 6.25, 16.17], [4.33, 2.5, 16.17], [-2.16, 6.25, 16.17], [0.0, 2.5, 16.17], [2.16, 6.25, 18.82], [4.33, 2.5, 18.82], [-2.16, 6.25, 18.82], [0.0, 2.5, 18.82], [6.49, 1.25, 19.69], [4.33, 5.0, 19.69], [2.16, 1.25, 19.69], [0.0, 5.0, 19.69], [6.49, 1.25, 22.35], [4.33, 5.0, 22.35], [2.16, 1.25, 22.35], [0.0, 5.0, 22.35], [2.16, 6.25, 23.22], [4.33, 2.5, 23.22], [-2.16, 6.25, 23.22], [0.0, 2.5, 23.22], [2.16, 6.24, 25.87], [4.34, 2.5, 25.88], [-2.16, 6.22, 25.89], [-0.02, 2.5, 25.89], [6.49, 1.23, 26.74], [4.31, 5.0, 26.74], [2.16, 1.25, 26.63], [0.02, 5.0, 26.75], [6.48, 1.18, 29.4], [4.26, 5.02, 29.4], [2.16, 1.24, 29.32], [0.05, 5.03, 29.41], [4.32, 2.5, 30.27], [-2.18, 6.24, 30.27], [-0.01, 2.49, 30.27], [-2.17, 6.25, 53.26], [2.16, 1.25, 51.99], [-0.0, 7.5, 52.11], [-2.17, 6.25, 50.77], [-0.01, 7.5, 49.5], [2.16, 1.25, 48.23], [-2.17, 6.25, 48.23], [-0.0, 7.5, 46.94], [-2.17, 6.25, 45.63], [2.16, 1.25, 44.35], [-0.0, 7.5, 44.35], [-2.17, 6.25, 43.06], [-0.0, 7.5, 41.75], [2.16, 1.25, 40.47], [-2.17, 6.25, 40.47], [-0.0, 7.5, 39.18], [-2.17, 6.25, 37.87], [2.16, 1.25, 36.59], [-0.0, 7.5, 36.59], [-2.17, 6.28, 35.39], [4.3, 0.02, 33.88], [2.17, 1.24, 32.29], [-2.16, 6.21, 32.9], [0.73, 7.07, 30.85], [2.16, 6.25, 53.26], [6.49, 1.25, 51.99], [4.33, 7.5, 52.11], [2.16, 6.25, 50.77], [4.32, 7.5, 49.5], [6.49, 1.25, 48.23], [2.16, 6.25, 48.23], [4.33, 7.5, 46.94], [2.16, 6.25, 45.63], [6.49, 1.25, 44.35], [4.33, 7.5, 44.35], [2.16, 6.25, 43.06], [4.33, 7.5, 41.75], [6.49, 1.25, 40.47], [2.16, 6.25, 40.47], [4.33, 7.5, 39.18], [2.16, 6.25, 37.87], [6.49, 1.25, 36.59], [4.33, 7.5, 36.59], [2.16, 6.25, 35.34], [0.03, 0.01, 33.87], [6.5, 1.22, 32.8], [2.17, 6.24, 32.84], [3.54, 7.05, 30.81], [-0.0, 2.5, 53.26], [-0.0, 5.0, 51.99], [2.16, 3.75, 52.11], [-0.01, 2.5, 50.77], [2.16, 3.75, 49.5], [-0.0, 5.0, 48.23], [-0.0, 2.5, 48.23], [2.16, 3.75, 46.94], [-0.0, 2.5, 45.63], [-0.0, 5.0, 44.35], [2.16, 3.75, 44.35], [-0.0, 2.5, 43.06], [2.16, 3.75, 41.75], [-0.0, 5.0, 40.47], [-0.0, 2.5, 40.47], [2.16, 3.75, 39.18], [-0.0, 2.5, 37.87], [-0.0, 5.0, 36.59], [2.16, 3.75, 36.59], [0.02, 2.48, 35.39], [2.17, 3.71, 33.88], [0.03, 5.01, 32.78], [-0.03, 2.52, 32.89], [2.15, 4.6, 30.85], [4.33, 2.5, 53.26], [4.32, 5.0, 51.99], [6.49, 3.75, 52.11], [4.32, 2.5, 50.77], [6.49, 3.75, 49.5], [4.33, 5.0, 48.23], [4.33, 2.5, 48.23], [6.49, 3.75, 46.94], [4.33, 2.5, 45.63], [4.33, 5.0, 44.35], [6.49, 3.75, 44.35], [4.33, 2.5, 43.06], [6.49, 3.75, 41.75], [4.33, 5.0, 40.47], [4.33, 2.5, 40.47], [6.49, 3.75, 39.18], [4.33, 2.5, 37.87], [4.33, 5.0, 36.59], [6.49, 3.75, 36.59], [4.3, 2.48, 35.39], [-2.16, 3.75, 34.08], [4.31, 5.01, 32.77], [4.37, 2.52, 32.89], [-2.15, 3.74, 31.66]], "relaxed_positions_A": [[6.49, 3.73, 7.22], [6.5, 1.34, 8.25], [4.42, 4.94, 8.26], [2.17, 1.25, 8.02], [-0.09, 4.95, 8.24], [2.17, 6.24, 8.92], [4.15, 2.38, 9.22], [-2.16, 6.46, 9.22], [0.19, 2.4, 9.22], [2.16, 6.25, 11.63], [4.32, 2.49, 11.84], [-2.16, 6.26, 11.84], [0.01, 2.49, 11.84], [6.49, 1.25, 12.64], [4.33, 5.0, 12.64], [2.16, 1.25, 12.64], [0.0, 5.0, 12.64], [6.49, 1.25, 15.3], [4.33, 5.0, 15.3], [2.16, 1.25, 15.3], [0.0, 5.0, 15.3], [2.16, 6.25, 16.17], [4.33, 2.5, 16.17], [-2.16, 6.25, 16.17], [0.0, 2.5, 16.17], [2.16, 6.25, 18.82], [4.33, 2.5, 18.82], [-2.16, 6.25, 18.82], [0.0, 2.5, 18.82], [6.49, 1.25, 19.69], [4.33, 5.0, 19.69], [2.16, 1.25, 19.69], [0.0, 5.0, 19.69], [6.49, 1.25, 22.35], [4.33, 5.0, 22.35], [2.16, 1.25, 22.35], [0.0, 5.0, 22.35], [2.16, 6.25, 23.22], [4.33, 2.5, 23.22], [-2.16, 6.25, 23.22], [0.0, 2.5, 23.22], [2.15, 6.25, 25.85], [4.34, 2.51, 25.87], [-2.17, 6.23, 25.87], [-0.02, 2.51, 25.87], [6.48, 1.24, 26.75], [4.3, 5.01, 26.75], [2.15, 1.25, 26.64], [0.01, 5.01, 26.75], [6.49, 1.16, 29.39], [4.25, 5.04, 29.39], [2.17, 1.24, 29.31], [0.06, 5.03, 29.39], [4.34, 2.5, 30.26], [-2.17, 6.22, 30.26], [-0.01, 2.49, 30.26], [-2.16, 6.25, 53.33], [2.16, 1.25, 52.06], [-0.0, 7.5, 52.18], [-2.17, 6.24, 50.84], [-0.01, 7.5, 49.57], [2.16, 1.25, 48.3], [-2.17, 6.25, 48.3], [-0.0, 7.5, 47.01], [-2.17, 6.25, 45.7], [2.16, 1.25, 44.41], [-0.0, 7.5, 44.41], [-2.17, 6.25, 43.13], [-0.0, 7.5, 41.82], [2.16, 1.25, 40.53], [-2.17, 6.25, 40.53], [-0.0, 7.5, 39.25], [-2.17, 6.25, 37.94], [2.16, 1.25, 36.65], [-0.0, 7.5, 36.65], [-2.17, 6.28, 35.43], [4.3, 0.02, 33.9], [2.17, 1.25, 32.33], [-2.16, 6.21, 32.89], [0.72, 7.07, 30.87], [2.16, 6.25, 53.33], [6.49, 1.25, 52.06], [4.33, 7.5, 52.18], [2.16, 6.24, 50.84], [4.32, 7.5, 49.57], [6.49, 1.25, 48.3], [2.16, 6.25, 48.3], [4.33, 7.5, 47.01], [2.16, 6.25, 45.7], [6.49, 1.25, 44.41], [4.33, 7.5, 44.41], [2.16, 6.25, 43.13], [4.33, 7.5, 41.82], [6.49, 1.25, 40.53], [2.16, 6.25, 40.53], [4.33, 7.5, 39.25], [2.16, 6.25, 37.94], [6.49, 1.25, 36.65], [4.33, 7.5, 36.65], [2.16, 6.25, 35.37], [0.03, 0.01, 33.9], [6.5, 1.22, 32.81], [2.16, 6.25, 32.84], [3.58, 7.06, 30.85], [-0.0, 2.5, 53.33], [-0.0, 5.0, 52.06], [2.16, 3.75, 52.18], [-0.0, 2.5, 50.84], [2.16, 3.75, 49.57], [-0.0, 5.0, 48.3], [-0.0, 2.5, 48.3], [2.16, 3.75, 47.01], [-0.0, 2.5, 45.7], [-0.0, 5.0, 44.41], [2.16, 3.75, 44.41], [-0.0, 2.5, 43.13], [2.16, 3.75, 41.82], [-0.0, 5.0, 40.53], [-0.0, 2.5, 40.53], [2.16, 3.75, 39.25], [-0.0, 2.5, 37.94], [-0.0, 5.0, 36.65], [2.16, 3.75, 36.65], [0.03, 2.48, 35.43], [2.17, 3.71, 33.9], [0.03, 5.01, 32.81], [-0.03, 2.52, 32.89], [2.16, 4.58, 30.88], [4.33, 2.5, 53.33], [4.33, 5.0, 52.06], [6.49, 3.75, 52.18], [4.32, 2.5, 50.84], [6.49, 3.75, 49.57], [4.33, 5.0, 48.3], [4.33, 2.5, 48.3], [6.49, 3.75, 47.01], [4.33, 2.5, 45.7], [4.33, 5.0, 44.41], [6.49, 3.75, 44.41], [4.33, 2.5, 43.13], [6.49, 3.75, 41.82], [4.33, 5.0, 40.53], [4.33, 2.5, 40.53], [6.49, 3.75, 39.25], [4.33, 2.5, 37.94], [4.33, 5.0, 36.65], [6.49, 3.75, 36.65], [4.3, 2.48, 35.43], [-2.17, 3.75, 34.13], [4.31, 5.01, 32.79], [4.36, 2.52, 32.89], [-2.16, 3.74, 31.7]], "largest_force_eV_per_A": 0.018}, "notes_on_the_results": {"warnings": ["Alone, the slab of CdSe carries a field, by which its bare levels were moved 0.18 eV.", "CdSe's bare levels, and so the dipole, are those of its partly filled plane, and may be far from a real surface's. So may the line-up, where the crystals hardly bond.", "In r²SCAN's narrower gaps the two crystals' bands overlap, so charge that passes between them may make the offsets too small."]}, "run_times": ["structure search with the learned potential PET-MAD and D3 (152 atoms): 232 s on 16 vCPUs (AMD EPYC).", "r²SCAN+rVV10 potentials and edges of a bulk crystal in our DFT code, 2 runs (4 to 8 atoms): 4 to 6 s each on 16 vCPUs (AMD EPYC).", "HSE06 band edges of a bulk crystal in our DFT code, 2 runs (4 to 8 atoms): 6 to 26 s each on 16 vCPUs (AMD EPYC, Intel Xeon).", "r²SCAN+rVV10 relaxation of a slab in our DFT code, 5 runs (56 to 152 atoms): 49 to 942 s each on 16 vCPUs (AMD EPYC, Intel Xeon).", "r²SCAN+rVV10 single point of a slab in our DFT code, 5 runs (56 to 152 atoms): 93 to 539 s each on 16 vCPUs (Intel Xeon)."]}